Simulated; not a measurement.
{"reaction": "RuOF4 + SiH2 → RuO(SiH2F)F3", "what": "Insertion in the gas: SiH2 inserts into the Ru–F bond.", "about": "One reaction of two uncharged molecules in the gas. The first is a precursor for atomic layer or chemical vapour deposition, a fragment of one or the product of its earlier exchanges, and the other a co-reactant, etchant, by-product or radical that it may meet. Such reactions run where doses overlap, and are only analogues of those on a surface. The reaction was listed by rule, so the same pair may react faster in another way, and its molecules may never have been made. Each is taken as a monomer, though some, such as BH3 and many of Al's, dimerise. Formulas show which atoms are joined, and no multiple bonds.", "method": {"program": "PySCF 2.15.1, in Gaussian basis sets with density fitting. Elements beyond Kr have scalar-relativistic core potentials, and lighter ones no relativity.", "search": "The learned potential OrbMol-v2 searched each molecule's shapes, conformers and spins. It sought the path from random guesses with the bonds half made, and by drawing the free molecules together, and followed each saddle down on both sides. Isomers of one complex are taken to interconvert freely.", "structures": "The lowest few forms of each molecule and the lowest path's saddles were relaxed in ωB97X-D3(BJ), in def2-TZVP with def2-SVP on C and H. So were that path's intermediates, and the reactants' complex and the deepest one where the potential binds them by over 34 kJ/mol, in one whole spin. That functional also gave the harmonic vibrations (by finite differences), the dipoles, the Mayer bond orders and the Hirshfeld charges, whose free atoms are spherical, spin-restricted Hartree–Fock ones.", "energies": "Single points on those structures in def2-TZVPD, with no counterpoise correction. ωB97M-V is the main method, and each molecule has the spin that is lowest in it. Open shells are unrestricted, and so is a singlet saddle, pair's complex or molecule with a partly filled d shell, where ωB97X-D3(BJ) finds that lower. Those states were tested for stability only in that functional, from which the others start. The d⁰ molecules of Cr, Ru and Os were tested too, unless a doubt says otherwise, but are taken as open shells only where all four functionals prefer that by 8 kJ/mol or more, since exact exchange favours it. Other singlet molecules are restricted and untested. r²SCAN has no exact exchange, and usually puts barriers too low. Spin–orbit coupling is left out, but for the levels of free O, OH and halogen atoms, which are from separate first-order PBE0 runs in our DFT code.", "CCSD(T)": "On restricted Hartree–Fock orbitals with a frozen core, in def2-TZVPP, plus MP2's change on going to def2-QZVPP. It isn't extrapolated to a complete basis. Transition metals' outer s and p shells, and the d shells of Ga to Br and In to I, are correlated in these valence bases with no counterpoise correction, which overbinds their saddles and complexes (by up to 26 kJ/mol, or 39%, in a few tests in MP2).", "thermal_terms": "Ideal gases at 1 bar, of rigid rotors with unscaled harmonic vibrations, each in one conformer. The entropy of modes under about 100 cm⁻¹ is damped by Grimme's formula. All the methods share these terms."}, "known_errors": ["Against measurements on small molecules, ωB97M-V missed three of our five marks. Its reaction enthalpies are off by 7 kJ/mol on average (8%) in 27 cases with no transition metal, which passed, and by 20 (24%) in 14 with one, which missed. Its 16 rates of abstraction are off threefold on average, which passed. Its 12 other rates are off twentyfold, and their changes between like cases by 106%, which missed. The worst are its only two of transition metals: Ti(NMe2)4 with NH3 is ten million times too slow, for no known reason, and Fe(CO)4 with H2, which changes spin, 20,000 times too fast. Its 20 activation energies are off by 7 kJ/mol (42%), which missed. In that order CCSD(T), which lacks that Ti case, is off by 6%, 16%, elevenfold, eightfold and 21%. Four more cases have no calculated rate. Nearly all the rates are of silanes and germanes, and none is of Mo, W, Ru, Rh or Ir, nor of an exchange between centres, a silylation, an addition to an oxo or a transfer of O.", "In 47 random cases with a rate, most of them small, a separate search from other random starts gave one over ten times higher in 1 (2%), by 300,000 times, and over ten times lower in 2.", "DFT refines only the potential's lowest saddle for a stage, unless that fails. "], "molecules": {"RuOF4": {"spin": "singlet", "other_spins_over_it_kJ_mol": {"triplet": {"ωB97M-V": 39.7, "PW6B95-D3(BJ)": 29.9, "PBE0-D3(BJ)": 22.1, "r²SCAN-D4": 12.0}}, "reacting_bonds": ["Ru–F 1.83 Å, order 0.83"], "charges_e": ["Ru +1.00"], "dipole_D": 2.36, "symmetry_number": 4}, "SiH2": {"spin": "singlet", "dipole_D": 0.27, "symmetry_number": 2}, "RuO(SiH2F)F3": {"spin": "singlet", "reacting_bonds": ["Ru–Si 2.42 Å, order 0.79", "Si–F 1.58 Å, order 1.15"], "charges_e": ["Ru +0.77", "Si +0.40"], "dipole_D": 4.53, "symmetry_number": 1}}, "the_parted_bond_in_the_product": "Ru–F 3.18 Å, order 0.00", "reaction_enthalpy_at_298_K_kJ_mol": {"ωB97M-V": -454.7, "PW6B95-D3(BJ)": -455.1, "PBE0-D3(BJ)": -453.5, "r²SCAN-D4": -440.2, "CCSD(T)": -455.9, "range": "15.7 kJ/mol, 3% of their mean size", "signs": "agree"}, "of_which_zero_point_kJ_mol": 15.8, "reaction_entropy_at_298_K_J_mol_K": -137.4, "ωB97M-V_reaction_free_energy_at_1_bar_kJ_mol": {"100 °C": -402.8, "200 °C": -388.2, "300 °C": -373.7, "400 °C": -359.2}, "paths": [{"whole_spin": "singlet", "tries": 240, "path": "None was found, which doesn't show that the reaction is slow.", "lowest_complexes_found": [{"what": "the reactants' complex", "enthalpy_over_the_free_reactants_at_298_K_kJ_mol": {"ωB97M-V": -293.5, "PW6B95-D3(BJ)": -298.1, "PBE0-D3(BJ)": -296.6, "r²SCAN-D4": -274.7, "range": "23.4 kJ/mol, 8% of their mean size", "signs": "agree"}, "entropy_at_298_K_J_mol_K": -113.5, "parting": ["Ru–F 2.24 Å, order 0.21"], "forming": ["Ru–Si 3.42 Å, order 0.00", "Si–F 1.67 Å, order 0.84"], "charge_on_the_first_reactants_atoms_e": -0.27, "spin_on_them": -0.92}]}], "doubts": ["Some of these results are doubtful; see the notes after them."], "notes_on_the_results": {"doubts": ["In ωB97X-D3(BJ) RuO(SiH2F)F3 has a singlet form at least 163 kJ/mol lower, in which a new F–Si bond has formed and a ligand has left the Ru, so it may not last.", "A complex mixes spins (⟨S²⟩ is 1.01 in ωB97M-V, for 0), so one determinant describes it poorly, and nothing was projected out."]}, "run_times": ["search over shapes, conformers and spins, with the learned potential OrbMol-v2, 3 runs (3 to 9 atoms): 13 to 47 s each on 4 vCPUs (AMD EPYC, Intel Xeon).", "ωB97X-D3(BJ) relaxations and vibrations, and single points in four functionals, in PySCF, 2 runs (6 to 9 atoms): 1,934 to 3,253 s each on 16 vCPUs (AMD EPYC).", "ωB97X-D3(BJ) relaxations and vibrations, and single points in four functionals, in PySCF (3 atoms): 13 s on 4 vCPUs (AMD EPYC).", "ωB97X-D3(BJ) relaxations and vibrations, and single points in four functionals, in PySCF (9 atoms): 1,178 s on 8 vCPUs (Intel Xeon).", "search for a reaction's path, with the learned potential OrbMol-v2, 2 runs (9 atoms): 235 to 286 s each on 16 vCPUs (AMD EPYC, Intel Xeon).", "ωB97X-D3(BJ) relaxation of a complex, its vibrations, and single points in four functionals, in PySCF (9 atoms): 1,768 s on 8 vCPUs (AMD EPYC).", "CCSD(T) in a triple-zeta basis, and MP2 in that and a quadruple-zeta one, in PySCF (6 atoms): 455 s on 8 vCPUs (Intel Xeon).", "CCSD(T) in a triple-zeta basis, and MP2 in that and a quadruple-zeta one, in PySCF (3 atoms): 7 s on 4 vCPUs (AMD EPYC).", "CCSD(T) in a triple-zeta basis, and MP2 in that and a quadruple-zeta one, in PySCF (9 atoms): 1,360 s on 16 vCPUs (Intel Xeon)."]}